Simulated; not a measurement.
{"series": "Adsorption of the compounds MCp2 on Si(110), with one H on each top Si atom", "what_changes": "the central atom M", "about": "These values are gathered from the members' own records, and the series may have further members that aren't given here. A pair of members is compared in the methods that have both. The methods disagree on it if two put it in opposite orders, each by more than any stated margin, and it's otherwise too close to tell if one is within that margin. Signs are counted likewise. A percentage is null where the mean size is within the margin. Agreement between methods doesn't show that they're right.", "quantities": [{"quantity": "adsorption energy, in eV", "methods_and_checks": ["Plane-wave PAW DFT, with one adsorbate in a periodic slab's cell. A learned potential proposed the poses, r²SCAN+rVV10 relaxed the best, and the other functionals took its lowest structure, which they relaxed again on metals and left as it was elsewhere, so another form may be lower in them. Each value is for the lowest structure found in which the adsorbate stays whole, counted from the clean slab and the free adsorbate, and is negative for binding. A member that reacted in every start, or in effect in its lowest structure, is missing. Reactions weren't searched for and no barrier was calculated, so a member with no remark on a lower product may be only metastable too. Members can also differ in their cell, as each one's coverage shows, and unlike surfaces in their slab's thickness and in how fully they're ended."], "members": [{"member": "MgCp2", "note": "0.8 per nm²; no bond to the surface; its class is unchecked against measurements", "r²SCAN+rVV10": -0.4, "rev-vdW-DF2": -0.39, "RPBE-D3": -0.33, "HSE06-D3": -0.45, "ωB97M-V": -0.49}, {"member": "CoCp2", "note": "0.8 per nm²; no bond to the surface; its class is unchecked against measurements", "r²SCAN+rVV10": -0.41, "rev-vdW-DF2": -0.4, "RPBE-D3": -0.35, "HSE06-D3": -0.44, "ωB97M-V": -0.46}, {"member": "RuCp2", "note": "0.8 per nm²; no bond to the surface; its class is unchecked against measurements", "r²SCAN+rVV10": -0.4, "rev-vdW-DF2": -0.38, "RPBE-D3": -0.4, "HSE06-D3": -0.5, "ωB97M-V": -0.49}], "agreement": {"margin": 0.05, "all methods": {"on_each_member's_sign": {"agree": 3, "disagree": 0}, "on_each_pair's_order": {"agree": 0, "disagree": 0, "too_close_to_tell": 3}}, "rev-vdW-DF2 against r²SCAN+rVV10": {"on_each_member's_sign": {"agree": 3, "disagree": 0}, "on_each_pair's_order": {"agree": 0, "disagree": 0, "too_close_to_tell": 3}, "mean_difference": 0.0133, "mean_absolute_difference_as_percent_of_the_mean_size": 3.3, "mean_absolute_difference_in_changes_between_members_as_percent_of_their_mean_size": null}, "RPBE-D3 against r²SCAN+rVV10": {"on_each_member's_sign": {"agree": 3, "disagree": 0}, "on_each_pair's_order": {"agree": 0, "disagree": 0, "too_close_to_tell": 3}, "mean_difference": 0.0433, "mean_absolute_difference_as_percent_of_the_mean_size": 10.7, "mean_absolute_difference_in_changes_between_members_as_percent_of_their_mean_size": null}, "HSE06-D3 against r²SCAN+rVV10": {"on_each_member's_sign": {"agree": 3, "disagree": 0}, "on_each_pair's_order": {"agree": 0, "disagree": 0, "too_close_to_tell": 3}, "mean_difference": -0.06, "mean_absolute_difference_as_percent_of_the_mean_size": 14.9, "mean_absolute_difference_in_changes_between_members_as_percent_of_their_mean_size": null}, "ωB97M-V against r²SCAN+rVV10": {"on_each_member's_sign": {"agree": 3, "disagree": 0}, "on_each_pair's_order": {"agree": 0, "disagree": 0, "too_close_to_tell": 3}, "mean_difference": -0.0767, "mean_absolute_difference_as_percent_of_the_mean_size": 19.0, "mean_absolute_difference_in_changes_between_members_as_percent_of_their_mean_size": null}}}]}